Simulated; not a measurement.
{"series": "Wet etching of Si(SiH₃)(OH)₂–SiH₃ by OH⁻", "what_changes": "the number of explicit waters", "about": "These values are gathered from the members' own records, and the series may have further members that aren't given here. A pair of members is compared in the methods that have both. The methods disagree on it if two put it in opposite orders, each by more than any stated margin, and it's otherwise too close to tell if one is within that margin. Signs are counted likewise. A percentage is null where the mean size is within the margin. Agreement between methods doesn't show that they're right.", "quantities": [{"quantity": "the free-energy barrier at 25 °C, in kJ/mol, as the largest rise from the separate reactants, their complex or an intermediate", "methods_and_checks": ["Each cluster is a free molecule, whose name gives the bond that breaks after a dash, or as atoms 1 and 2 of its SMILES, and one step's rate isn't a film's etch rate. The functionals' values are def2-TZVPD single points by PySCF 2.15.1, in SMD water unless another continuum is named, on B3LYP-D4's structures, which a learned potential proposed, and with B3LYP-D4's vibrations. Any CCSD(T) is Psi4 1.11's DLPNO, with MP2's correction to the basis limit and ωB97M-V's solvation. The separate reactants are the cluster alone, and the etchant with its waters, each at 1 mol/L but for water, which is pure. Every method's barrier is along the path whose top is the lowest found by ωB97M-V, though it may start from a minimum beside that path, and every method's highest free energy is on that same path, which needn't be the lowest by the other methods. These calculations missed their check against measurements. ωB97M-V's barriers are 13 kJ/mol (17%) off on average for molecules in water, and order 49 of 53 clearly different pairs rightly, but its differences are about as far off as the measured ones are large. Against films' etch rates it's 27 kJ/mol (30%) off for Si, Ge and their compounds, and 44 (54%) too low for metals' oxides. It orders only 24 of 35 clear pairs of films rightly, and wrongly makes nitride faster than silica in dilute HF, and Ge slower than Si in H₂O₂.", {"for": ["no further water molecules", "1 further water molecule"], "about": "The continuum alone hydrates a small ion too weakly, so with few waters the separate reactants lie too high, by tens of kJ/mol where there are none, and the levels above them are too low. The barrier can still be much higher, with so little water to carry a proton or hydrate the group that leaves."}, "Water's own path also runs in such a bath, so a barrier above water's doesn't mean that this etchant slows the step."], "members": [{"member": "no further water molecules", "note": "Associative.", "ωB97M-V": 52.3, "PBE0-D3(BJ)": 58.6, "r²SCAN-D4": 57.0, "LC-ωPBE-D3(BJ)": 56.0, "CCSD(T)": 59.0, "ωB97M-V in C-PCM": 47.8}, {"member": "1 further water molecule", "note": "Associative.", "ωB97M-V": 42.4, "PBE0-D3(BJ)": 46.9, "r²SCAN-D4": 43.6, "LC-ωPBE-D3(BJ)": 41.9, "CCSD(T)": 50.1, "ωB97M-V in C-PCM": 39.5}, {"member": "2 further water molecules", "note": "Associative.", "ωB97M-V": 44.1, "PBE0-D3(BJ)": 51.5, "r²SCAN-D4": 49.4, "LC-ωPBE-D3(BJ)": 45.8, "CCSD(T)": 52.6, "ωB97M-V in C-PCM": 44.3}, {"member": "3 further water molecules", "note": "Associative.", "ωB97M-V": 44.3, "PBE0-D3(BJ)": 53.4, "r²SCAN-D4": 50.4, "LC-ωPBE-D3(BJ)": 45.9, "CCSD(T)": 51.3, "ωB97M-V in C-PCM": 44.7}, {"member": "4 further water molecules", "note": "Associative.", "ωB97M-V": 53.0, "PBE0-D3(BJ)": 62.0, "r²SCAN-D4": 59.1, "LC-ωPBE-D3(BJ)": 58.1, "CCSD(T)": 60.7, "ωB97M-V in C-PCM": 50.1}, {"member": "6 further water molecules", "note": "Associative.", "ωB97M-V": 53.3, "PBE0-D3(BJ)": 59.7, "r²SCAN-D4": 56.7, "LC-ωPBE-D3(BJ)": 52.5, "ωB97M-V in C-PCM": 52.9}], "agreement": {"margin": 4.0, "all methods": {"on_each_member's_sign": {"agree": 6, "disagree": 0}, "on_each_pair's_order": {"agree": 7, "disagree": 0, "too_close_to_tell": 8}}, "PBE0-D3(BJ) against ωB97M-V": {"on_each_member's_sign": {"agree": 6, "disagree": 0}, "on_each_pair's_order": {"agree": 9, "disagree": 0, "too_close_to_tell": 6}, "mean_difference": 7.12, "mean_absolute_difference_as_percent_of_the_mean_size": 14.8, "mean_absolute_difference_in_changes_between_members_as_percent_of_their_mean_size": 36.0}, "r²SCAN-D4 against ωB97M-V": {"on_each_member's_sign": {"agree": 6, "disagree": 0}, "on_each_pair's_order": {"agree": 9, "disagree": 0, "too_close_to_tell": 6}, "mean_difference": 4.47, "mean_absolute_difference_as_percent_of_the_mean_size": 9.3, "mean_absolute_difference_in_changes_between_members_as_percent_of_their_mean_size": 37.2}, "LC-ωPBE-D3(BJ) against ωB97M-V": {"on_each_member's_sign": {"agree": 6, "disagree": 0}, "on_each_pair's_order": {"agree": 9, "disagree": 0, "too_close_to_tell": 6}, "mean_difference": 1.8, "mean_absolute_difference_as_percent_of_the_mean_size": 4.6, "mean_absolute_difference_in_changes_between_members_as_percent_of_their_mean_size": 47.3}, "ωB97M-V in C-PCM against ωB97M-V": {"on_each_member's_sign": {"agree": 6, "disagree": 0}, "on_each_pair's_order": {"agree": 7, "disagree": 0, "too_close_to_tell": 8}, "mean_difference": -1.68, "mean_absolute_difference_as_percent_of_the_mean_size": 3.9, "mean_absolute_difference_in_changes_between_members_as_percent_of_their_mean_size": 40.7}, "CCSD(T) against ωB97M-V": {"on_each_member's_sign": {"agree": 5, "disagree": 0}, "on_each_pair's_order": {"agree": 6, "disagree": 0, "too_close_to_tell": 4}, "mean_difference": 7.52, "mean_absolute_difference_as_percent_of_the_mean_size": 15.9, "mean_absolute_difference_in_changes_between_members_as_percent_of_their_mean_size": 14.6}}}, {"quantity": "the path's highest free energy above the separate reactants at 25 °C, in kJ/mol", "methods_and_checks": ["Each cluster is a free molecule, whose name gives the bond that breaks after a dash, or as atoms 1 and 2 of its SMILES, and one step's rate isn't a film's etch rate. The functionals' values are def2-TZVPD single points by PySCF 2.15.1, in SMD water unless another continuum is named, on B3LYP-D4's structures, which a learned potential proposed, and with B3LYP-D4's vibrations. Any CCSD(T) is Psi4 1.11's DLPNO, with MP2's correction to the basis limit and ωB97M-V's solvation. The separate reactants are the cluster alone, and the etchant with its waters, each at 1 mol/L but for water, which is pure. Every method's barrier is along the path whose top is the lowest found by ωB97M-V, though it may start from a minimum beside that path, and every method's highest free energy is on that same path, which needn't be the lowest by the other methods. These calculations missed their check against measurements. ωB97M-V's barriers are 13 kJ/mol (17%) off on average for molecules in water, and order 49 of 53 clearly different pairs rightly, but its differences are about as far off as the measured ones are large. Against films' etch rates it's 27 kJ/mol (30%) off for Si, Ge and their compounds, and 44 (54%) too low for metals' oxides. It orders only 24 of 35 clear pairs of films rightly, and wrongly makes nitride faster than silica in dilute HF, and Ge slower than Si in H₂O₂.", {"for": ["no further water molecules", "1 further water molecule"], "about": "The continuum alone hydrates a small ion too weakly, so with few waters the separate reactants lie too high, by tens of kJ/mol where there are none, and the levels above them are too low. The barrier can still be much higher, with so little water to carry a proton or hydrate the group that leaves."}, "Water's own path also runs in such a bath, so a barrier above water's doesn't mean that this etchant slows the step."], "members": [{"member": "no further water molecules", "ωB97M-V": -3.3, "PBE0-D3(BJ)": -1.9, "r²SCAN-D4": -9.3, "LC-ωPBE-D3(BJ)": 4.0, "CCSD(T)": 1.6, "ωB97M-V in C-PCM": -29.8}, {"member": "1 further water molecule", "ωB97M-V": 13.7, "PBE0-D3(BJ)": 14.6, "r²SCAN-D4": 6.2, "LC-ωPBE-D3(BJ)": 18.7, "CCSD(T)": 20.2, "ωB97M-V in C-PCM": -2.9}, {"member": "2 further water molecules", "ωB97M-V": 20.1, "PBE0-D3(BJ)": 24.6, "r²SCAN-D4": 18.6, "LC-ωPBE-D3(BJ)": 26.4, "CCSD(T)": 26.5, "ωB97M-V in C-PCM": 11.3}, {"member": "3 further water molecules", "ωB97M-V": 33.4, "PBE0-D3(BJ)": 39.0, "r²SCAN-D4": 31.2, "LC-ωPBE-D3(BJ)": 41.5, "CCSD(T)": 40.2, "ωB97M-V in C-PCM": 28.2}, {"member": "4 further water molecules", "ωB97M-V": 38.2, "PBE0-D3(BJ)": 41.3, "r²SCAN-D4": 36.8, "LC-ωPBE-D3(BJ)": 46.9, "CCSD(T)": 47.0, "ωB97M-V in C-PCM": 28.8}, {"member": "6 further water molecules", "ωB97M-V": 35.6, "PBE0-D3(BJ)": 36.0, "r²SCAN-D4": 30.2, "LC-ωPBE-D3(BJ)": 40.5, "ωB97M-V in C-PCM": 28.1}], "agreement": {"margin": 4.0, "all methods": {"on_each_member's_sign": {"agree": 4, "disagree": 0, "too_close_to_tell": 2}, "on_each_pair's_order": {"agree": 12, "disagree": 0, "too_close_to_tell": 3}}, "PBE0-D3(BJ) against ωB97M-V": {"on_each_member's_sign": {"agree": 5, "disagree": 0, "too_close_to_tell": 1}, "on_each_pair's_order": {"agree": 12, "disagree": 0, "too_close_to_tell": 3}, "mean_difference": 2.65, "mean_absolute_difference_as_percent_of_the_mean_size": 11.0, "mean_absolute_difference_in_changes_between_members_as_percent_of_their_mean_size": 13.4}, "r²SCAN-D4 against ωB97M-V": {"on_each_member's_sign": {"agree": 5, "disagree": 0, "too_close_to_tell": 1}, "on_each_pair's_order": {"agree": 13, "disagree": 0, "too_close_to_tell": 2}, "mean_difference": -4.0, "mean_absolute_difference_as_percent_of_the_mean_size": 16.6, "mean_absolute_difference_in_changes_between_members_as_percent_of_their_mean_size": 16.5}, "LC-ωPBE-D3(BJ) against ωB97M-V": {"on_each_member's_sign": {"agree": 5, "disagree": 0, "too_close_to_tell": 1}, "on_each_pair's_order": {"agree": 13, "disagree": 0, "too_close_to_tell": 2}, "mean_difference": 6.72, "mean_absolute_difference_as_percent_of_the_mean_size": 27.9, "mean_absolute_difference_in_changes_between_members_as_percent_of_their_mean_size": 10.2}, "ωB97M-V in C-PCM against ωB97M-V": {"on_each_member's_sign": {"agree": 4, "disagree": 0, "too_close_to_tell": 2}, "on_each_pair's_order": {"agree": 12, "disagree": 0, "too_close_to_tell": 3}, "mean_difference": -12.3, "mean_absolute_difference_as_percent_of_the_mean_size": 51.3, "mean_absolute_difference_in_changes_between_members_as_percent_of_their_mean_size": 46.9}, "CCSD(T) against ωB97M-V": {"on_each_member's_sign": {"agree": 4, "disagree": 0, "too_close_to_tell": 1}, "on_each_pair's_order": {"agree": 10, "disagree": 0}, "mean_difference": 6.68, "mean_absolute_difference_as_percent_of_the_mean_size": 30.7, "mean_absolute_difference_in_changes_between_members_as_percent_of_their_mean_size": 8.0}}}]}